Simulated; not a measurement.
{"material": "Pm-3m TmMg(100) on Pnma Sb₂Se₃(100)", "family": "metals on semiconductors and insulators", "design": {"substrate": "Sb2Se3", "film": "TmMg", "fit": 1}, "method": "Our DFT code. r²SCAN+rVV10 with PAW at 480 eV and a dipole correction, on two stoichiometric slabs that meet at one interface, in vacuum. A metal's slab is about 12 Å thick, and another's about 18 to 22 Å, or less in the densest crystals. The learned potential PET-MAD, with D3, thins the strained film, relaxes each slab's far face, and searches the placings of a few stored endings. It moves a magnetic metal, and some other magnets, only as a whole, and those thin as a usual metal does. For up to three pairs of endings, DFT then relaxes up to 6 Å on each side of the interface, with the rest of the film rigid, and the same atoms of each slab alone. The values are those of the pair with the highest work of separation less the cost of its two cuts, which is the potential's less what the bare slabs gain in DFT. Band edges are the unstrained bulk crystals' in HSE06, plus spin–orbit shifts from r²SCAN in VASP where an element is as heavy as Cu (in a magnet, only with Se, Br, Te or I). They are lined up by the atoms' potentials in each slab's middle, and followed to the interface along any field there. Where a metal's carriers enter r²SCAN's own bands, they are read just behind the relaxed atoms. The crystals were relaxed once beforehand in VASP's r²SCAN+rVV10, and PET-MAD ranked their faces.", "check_against_measurements": {"summary": "The barriers were compared with published measurements on 249 pairs, whatever face was measured and with a pair's two barriers related by its measured gap, and were 0.45 eV off for electrons and 0.53 for holes (root mean square), with the largest misses on wide gaps. Their differences between two substrates under one metal beat predicting none, though for electrons only narrowly without the gaps of over 5 eV, but those between two metals on one substrate didn't: they were 0.44 eV off against 0.38, though 70% of those measured at 0.2 eV or more had the right sign. The works were compared with those of 62 pairs, mostly from liquid drops on ceramics or glass and then raised by 28% (the median by which the solid metals' calculated surface energies exceed their liquids' measured surface tensions), and were 0.76 J/m² too high on average, most of all on nitrides, SiC and diamond, and their differences were worse than predicting none (1.04 against 0.54 J/m²). The dipole is unchecked. Where two metals' barriers were calculated to differ by 0.65 eV or more, the measured difference was typically a third of that, so a ranking of metals is the calculation's, and may not hold in real contacts. The 25 electron barriers that were calculated at 0.6 eV or less, with 1.5 eV or more for holes, were 0.5 eV too low on average. About a fifth of the library was added after this comparison: most of its magnets, ordered alloys and semimetals, every crystal of over 24 atoms, and those with Pr, Nd or a noble gas. Eleven electron barriers with those metals, seven of them Cr's, were then 0.77 eV off, or 0.43 without Cr on BN, which was 2.2 eV too low. Three more were stopped unfinished.", "properties": {"electron barrier": {"bar": "missed, with an error in a change of substrate of 0.63 eV, against a bar of 0.40 and 1.31 for predicting no change", "least_change_taken_as_resolved": "0.65 eV"}, "hole barrier": {"bar": "missed, with an error in a change of substrate of 0.80 eV, against a bar of 0.40 and 1.71 for predicting no change", "least_change_taken_as_resolved": "0.8 eV"}}, "failed": {"a barrier's change between two metals on one substrate": "an error of 0.44 eV, against a bar of 0.40 and 0.38 for predicting no change", "work of separation": "an error in a change of 1.04 J/m², against a bar of 0.45 and 0.54 for predicting no change"}}, "known_limit": "Against measurements of liquid metals on crystals with a gap, this method's works of separation did worse than predicting no change. They are those of ideal, clean faces, and can be many times the measured ones, above all on diamond, SiC and nitrides. Where our DFT code holds a lanthanide's 4f shell in the core, it uses pslibrary's PAW files with an added f projector. That projector was set by agreement with VASP, so a repeat in VASP isn't wholly independent.", "no_result": "In the learned potential PET-MAD the two crystals' atoms mix at once, so the search found no abrupt interface.", "run_times": ["r²SCAN+rVV10 potentials and edges of a bulk crystal in our DFT code (20 atoms): 27 s on 16 vCPUs (AMD EPYC).", "HSE06 band edges of a bulk crystal in our DFT code (20 atoms): 43 s on 16 vCPUs (AMD EPYC)."]}